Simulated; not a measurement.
{"material": "P6₃/mmc CrSb(10-11) on Pa-3 ZnSe₂(100)", "family": "metals on semiconductors and insulators", "design": {"substrate": "ZnSe2", "film": "CrSb", "fit": 1}, "method": "One abrupt interface between two stoichiometric slabs in vacuum, at 0 K, with the film strained to the substrate. Indices are on the axes of each space group's standard setting. Each crystal was relaxed beforehand in r²SCAN+rVV10 in VASP. The learned potential PET-MAD ranked its faces and endings, and with D3 chose the arrangement, and but for magnetic metals and some other magnets set the film's thinning and inner displacements and each slab's far face, which DFT holds as they are. r²SCAN+rVV10 in our DFT code (PAW, 480 eV, dipole correction) relaxed up to 6 Å on each side of the interface, and the same atoms of each slab alone, for up to three pairs of endings. The values are those of the pair with the highest work of separation less the cost of its two cuts, which is the potential's less what the bare slabs gain in DFT. Band edges are those of the unstrained bulk crystals in HSE06, plus any spin–orbit shift from r²SCAN in VASP, lined up by the atoms' potentials in each slab's middle, and followed to the interface along any field there.", "check_against_measurements": {"summary": "The barriers were compared with published measurements on 249 pairs, whatever face was measured and with a pair's two barriers related by its measured gap, and were 0.45 eV off for electrons and 0.53 for holes (root mean square), with the largest misses on wide gaps. Their differences between two substrates under one metal beat predicting none, though for electrons only narrowly without the gaps of over 5 eV, but those between two metals on one substrate didn't: they were 0.44 eV off against 0.38, though 70% of those measured at 0.2 eV or more had the right sign. The works were compared with those of 62 pairs, mostly from liquid drops on ceramics or glass and then raised by 28% (the median by which the solid metals' calculated surface energies exceed their liquids' measured surface tensions), and were 0.76 J/m² too high on average, most of all on nitrides, SiC and diamond, and their differences were worse than predicting none (1.04 against 0.54 J/m²). The dipole is unchecked. Where two metals' barriers were calculated to differ by 0.65 eV or more, the measured difference was typically a third of that, so a ranking of metals is the calculation's, and may not hold in real contacts. The 25 electron barriers that were calculated at 0.6 eV or less, with 1.5 eV or more for holes, were 0.5 eV too low on average. About a fifth of the library was added after this comparison: most of its magnets, ordered alloys and semimetals, every crystal of over 24 atoms, and those with Pr, Nd or a noble gas. Eleven electron barriers with those metals, seven of them Cr's, were then 0.77 eV off, or 0.43 without Cr on BN, which was 2.2 eV too low. Three more were stopped unfinished.", "properties": {"electron barrier": {"bar": "missed, with an error in a change of substrate of 0.63 eV, against a bar of 0.40 and 1.31 for predicting no change", "least_change_taken_as_resolved": "0.65 eV"}, "hole barrier": {"bar": "missed, with an error in a change of substrate of 0.80 eV, against a bar of 0.40 and 1.71 for predicting no change", "least_change_taken_as_resolved": "0.8 eV"}}, "failed": {"a barrier's change between two metals on one substrate": "an error of 0.44 eV, against a bar of 0.40 and 0.38 for predicting no change", "work of separation": "an error in a change of 1.04 J/m², against a bar of 0.45 and 0.54 for predicting no change"}}, "known_limit": "Against measurements of liquid metals on crystals with a gap, this method's works of separation did worse than predicting no change. They are those of ideal, clean faces, and can be many times the measured ones, above all on diamond, SiC and nitrides.", "warnings": ["r²SCAN often makes a magnetic metal's moments too large, as it may CrSb's.", "Nothing tests how far the two crystals would react in time, or whether this interface could be grown. Other faces, endings or oxygen contents can give very different values."], "caution": "Some of these results are doubtful; see the notes after them.", "substrate": {"formula": "ZnSe2", "space_group": "Pa-3", "lattice_lengths_A": [6.28, 6.28, 6.28], "face": "(100)", "cells_in_the_ending": 1, "outer_planes_before_relaxing": "Se₂, Zn₂ at 0.7 Å, Se₂ at 1.4 Å", "on_the_relaxed_bare_face": "each element's outermost atom lies at a depth of 0.0 Å for Se and 1.0 Å for Zn", "hse06_gap_eV": 1.65, "r2scan_rvv10_gap_without_spin_orbit_coupling_eV": 1.12, "spin_orbit_coupling_included": true, "bare_ionisation_energy_eV": 5.35, "bare_electron_affinity_eV": 3.7}, "film": {"formula": "CrSb", "space_group": "P6_3/mmc", "lattice_lengths_A": [4.161, 4.161, 5.501], "face": "(10-11)", "cells_in_the_ending": 1, "outer_planes_before_relaxing": "Cr, CrSb at 1.4 Å, Sb at 1.8 Å", "on_the_relaxed_bare_face": "each element's outermost atom lies at a depth of 0.0 Å for Cr and 1.2 Å for Sb", "space_group_note": "The group is that without the spins. The cell was relaxed in a magnetic order of lower symmetry.", "note": "The lattice lengths are the unstrained crystal's, and the bare levels the strained film's.", "bare_work_function_eV": 3.47}, "fit": "3 cells of CrSb(10-11) on 2 of ZnSe₂(100), with [01-1-1] along [011], in 78.9 Å² and 144 atoms; the film is strained by +0.6% and −4.5% in the plane and +2.1% along its normal", "values": {"electron_barrier_eV": 0.82, "hole_barrier_eV": 0.83, "work_of_separation_J_per_m2": 1.83, "shortest_distance_across_A": 2.39, "interface_dipole_eV": -1.05}, "standard_errors": {}, "definitions": {"electron_barrier_eV": "The substrate's conduction edge less the Fermi level.", "hole_barrier_eV": "The Fermi level less the substrate's valence edge.", "work_of_separation_J_per_m2": "The energy to part the interface into two relaxed slabs, with the film still strained.", "shortest_distance_across_A": "The shortest distance between an atom of the substrate and one of the film.", "interface_dipole_eV": "How far joining raises the film's levels against the substrate's, from where a common vacuum level puts them."}, "search": ["the learned potential PET-MAD, with D3's dispersion, relaxed 48 placings of 2 pairs of endings, and has a work of separation of 3.13 J/m² for this one", "ZnSe₂ ends, before relaxing and in one cell of its face, in Se₂, Zn₂ at 0.7 Å, Se₂ at 1.4 Å", "CrSb ends, before relaxing and in one cell of its face, in Cr, CrSb at 1.4 Å, Sb at 1.8 Å", "the potential has no spin, and was given V in place of Cr", "in the search, magnetic CrSb kept its bulk's structure throughout"], "other_endings": [], "bonding": "shortest distance across 2.39 Å (Cr–Se, the film's atom first); contacts within 1.17 times their covalent radii and 0.7 Å of both atoms' shortest: Cr–Se 15.2 per nm² at 2.39–2.94 Å", "magnetism": ["bulk CrSb is antiferromagnetic, with 3.4 µB on Cr, which came lowest from 6 collinear starts in VASP's r²SCAN before it was relaxed, by 107 meV for each magnetic atom; longer and non-collinear orders weren't tried, and the real crystal's may differ", "in our DFT code's spheres, which differ from VASP's, its magnetic atoms nearest the interface have 2.8 to 3.0 µB on Cr, against 3.7 µB on Cr at the bare face; inside the slab they have 3.1 µB on Cr", "CrSb's cells are counted as magnetic ones, and its slab's moments needn't cancel", "with spins started as in the bulk, the joined cell has −3.4 µB, and its parts −2.2"], "moments_of_the_structures_atoms_bohr_magnetons": [0.0, 0.0, 0.0, 0.0, 0.0, 0.0, 0.0, 0.0, 0.0, 0.0, 0.0, 0.0, 0.0, 0.0, 0.0, 0.0, 0.0, -0.0, 0.0, 0.0, 0.0, 0.0, 0.0, -0.0, 0.0, 0.0, 0.0, -0.0, -0.0, 0.0, 0.0, -0.0, 0.0, -0.0, 0.0, -0.0, -0.0, -0.0, 0.0, 0.0, 0.0, -0.0, -0.01, -0.03, 0.01, -0.0, -0.03, -0.11, 0.0, 0.0, 0.0, 0.0, 0.0, -0.0, 0.0, 0.0, 0.0, 0.0, -0.0, -0.0, 0.0, 0.0, 0.0, 0.0, 0.0, 0.0, 0.0, 0.0, 0.0, 0.0, 0.0, 0.0, 0.0, 0.0, 0.0, 0.0, 0.0, 0.0, -0.0, 0.0, -0.0, 0.0, -0.0, 0.0, -0.0, 0.0, -0.0, -0.0, 0.0, 0.0, -0.05, -0.02, 0.0, 0.0, -0.06, -0.11, -0.12, -3.48, 0.08, 2.99, 0.01, -3.13, 0.01, 3.06, 0.01, -3.08, 0.0, 3.04, -0.05, -2.92, -0.08, 2.96, -0.12, -3.49, 0.08, 2.98, 0.01, -3.14, 0.01, 3.09, 0.01, -3.04, -0.01, 3.0, 0.02, -2.83, -0.06, 2.88, -0.12, -3.49, 0.08, 2.99, 0.0, -3.14, 0.01, 3.1, 0.01, -3.06, 0.01, 3.03, -0.01, -2.98, -0.07, 2.82], "structure": {"cell_A": [[6.28, 6.28, 0.0], [-6.28, 6.28, 0.0], [0.0, 0.0, 50.4]], "symbols": "Se Se Zn Zn Se Se Se Se Zn Zn Se Se Se Se Zn Zn Se Se Se Se Zn Zn Se Se Se Se Zn Zn Se Se Se Se Zn Zn Se Se Se Se Zn Zn Se Se Se Se Zn Zn Se Se Se Se Zn Zn Se Se Se Se Zn Zn Se Se Se Se Zn Zn Se Se Se Se Zn Zn Se Se Se Se Zn Zn Se Se Se Se Zn Zn Se Se Se Se Zn Zn Se Se Se Se Zn Zn Se Se Sb Cr Sb Cr Sb Cr Sb Cr Sb Cr Sb Cr Sb Cr Sb Cr Sb Cr Sb Cr Sb Cr Sb Cr Sb Cr Sb Cr Sb Cr Sb Cr Sb Cr Sb Cr Sb Cr Sb Cr Sb Cr Sb Cr Sb Cr Sb Cr", "substrate_atoms": 96, "positions_from_the_learned_potential_A": [[3.84, 3.96, 7.13], [-0.7, 7.1, 7.14], [-0.21, 3.19, 8.1], [-2.92, 6.32, 8.1], [2.44, 2.52, 8.42], [0.7, 5.67, 8.42], [3.85, 5.58, 10.41], [-0.7, 8.72, 10.41], [-6.21, 6.25, 10.93], [3.08, 3.11, 10.93], [-3.83, 6.97, 11.71], [0.69, 3.83, 11.72], [3.82, 3.82, 13.47], [-0.68, 6.96, 13.47], [0.0, 3.14, 14.15], [-3.14, 6.28, 14.15], [2.46, 2.46, 14.84], [0.68, 5.6, 14.84], [3.82, 5.6, 16.61], [-0.68, 8.74, 16.61], [0.0, 0.0, 17.29], [3.14, 3.14, 17.29], [-3.82, 6.96, 17.98], [0.68, 3.82, 17.98], [3.82, 3.82, 19.75], [-0.68, 6.96, 19.75], [0.0, 3.14, 20.43], [-3.14, 6.28, 20.43], [2.46, 2.46, 21.12], [0.68, 5.6, 21.12], [3.82, 5.6, 22.89], [-0.68, 8.74, 22.89], [0.0, 0.0, 23.57], [3.14, 3.14, 23.57], [-3.82, 6.96, 24.26], [0.68, 3.82, 24.26], [-2.43, 10.06, 25.96], [-0.75, 6.83, 25.99], [-0.05, 3.23, 26.52], [-3.21, 6.38, 26.57], [2.44, 2.5, 27.41], [0.46, 5.45, 27.49], [3.46, 5.95, 28.94], [-0.49, 8.62, 29.08], [5.68, 6.68, 29.49], [-2.53, 9.84, 29.32], [-3.23, 8.59, 31.38], [1.17, 5.17, 31.1], [-2.44, 3.96, 7.13], [-0.7, 0.82, 7.14], [-0.21, 9.47, 8.1], [3.36, 6.32, 8.1], [2.44, 8.8, 8.42], [-5.58, 5.67, 8.42], [-2.43, 5.58, 10.41], [-0.7, 2.44, 10.41], [0.07, 6.25, 10.93], [3.08, 9.39, 10.93], [2.45, 6.97, 11.71], [0.69, 10.11, 11.72], [-2.46, 3.82, 13.47], [5.6, 6.96, 13.47], [0.0, 9.42, 14.15], [3.14, 6.28, 14.15], [2.46, 8.74, 14.84], [0.68, 11.88, 14.84], [-2.46, 5.6, 16.61], [-0.68, 2.46, 16.61], [0.0, 6.28, 17.29], [-3.14, 3.14, 17.29], [2.46, 6.96, 17.98], [0.68, 10.1, 17.98], [-2.46, 3.82, 19.75], [5.6, 6.96, 19.75], [0.0, 9.42, 20.43], [3.14, 6.28, 20.43], [2.46, 8.74, 21.12], [0.68, 11.88, 21.12], [-2.46, 5.6, 22.89], [-0.68, 2.46, 22.89], [0.0, 6.28, 23.57], [-3.14, 3.14, 23.57], [2.46, 6.96, 24.26], [0.68, 10.1, 24.26], [-2.52, 3.92, 26.09], [-0.56, 0.8, 26.07], [-0.06, 9.19, 26.72], [3.35, 6.28, 26.56], [2.51, 8.84, 27.55], [-5.54, 5.79, 27.6], [-2.69, 5.31, 30.64], [-0.89, 2.25, 31.21], [-0.63, 6.27, 29.58], [-2.91, 3.01, 29.89], [1.58, 8.55, 31.4], [-0.68, 11.27, 31.22], [-0.75, 9.71, 43.27], [-2.85, 7.99, 43.01], [-0.75, 6.26, 42.75], [3.43, 3.9, 41.47], [-2.85, 7.83, 40.19], [-0.75, 6.1, 39.93], [-0.75, 10.65, 39.68], [-0.75, 8.3, 38.39], [-0.75, 5.94, 37.11], [-0.75, 10.49, 36.85], [-2.85, 8.77, 36.6], [-2.85, 6.41, 35.31], [-0.75, 10.34, 34.03], [-2.85, 8.61, 33.77], [-0.75, 6.88, 33.52], [3.43, 4.53, 32.24], [-2.85, 3.43, 43.27], [1.34, 7.99, 43.01], [3.43, 6.26, 42.75], [1.34, 10.18, 41.47], [1.34, 7.83, 40.19], [3.43, 6.1, 39.93], [-2.85, 4.37, 39.68], [3.43, 8.3, 38.39], [3.43, 5.94, 37.11], [-2.85, 4.21, 36.85], [1.34, 8.77, 36.6], [1.34, 6.41, 35.31], [-2.85, 4.06, 34.03], [1.34, 8.61, 33.77], [3.43, 6.88, 33.52], [1.34, 10.81, 32.24], [1.34, 3.43, 43.27], [-0.75, 1.71, 43.01], [-4.94, 6.26, 42.75], [-0.75, 3.9, 41.47], [-0.75, 1.55, 40.19], [-4.94, 6.1, 39.93], [1.34, 4.37, 39.68], [1.34, 2.02, 38.39], [-4.94, 5.94, 37.11], [1.34, 4.21, 36.85], [-0.75, 2.49, 36.6], [5.53, 6.41, 35.31], [1.34, 4.06, 34.03], [-0.75, 2.33, 33.77], [-4.94, 6.88, 33.52], [-0.75, 4.53, 32.24]], "relaxed_positions_A": [[3.84, 3.96, 7.13], [-0.7, 7.1, 7.14], [-0.21, 3.19, 8.1], [-2.92, 6.32, 8.1], [2.44, 2.52, 8.42], [0.7, 5.67, 8.42], [3.85, 5.58, 10.41], [-0.7, 8.72, 10.41], [-6.21, 6.25, 10.93], [3.08, 3.11, 10.93], [-3.83, 6.97, 11.71], [0.69, 3.83, 11.72], [3.82, 3.82, 13.47], [-0.68, 6.96, 13.47], [0.0, 3.14, 14.15], [-3.14, 6.28, 14.15], [2.46, 2.46, 14.84], [0.68, 5.6, 14.84], [3.82, 5.6, 16.61], [-0.68, 8.74, 16.61], [0.0, 0.0, 17.29], [3.14, 3.14, 17.29], [-3.82, 6.96, 17.98], [0.68, 3.82, 17.98], [3.82, 3.82, 19.75], [-0.68, 6.96, 19.75], [0.0, 3.14, 20.43], [-3.14, 6.28, 20.43], [2.46, 2.46, 21.12], [0.68, 5.6, 21.12], [3.82, 5.6, 22.89], [-0.68, 8.74, 22.89], [0.0, 0.0, 23.57], [3.14, 3.14, 23.57], [-3.82, 6.96, 24.26], [0.68, 3.82, 24.26], [-2.45, 10.07, 25.98], [-0.75, 6.85, 25.95], [0.01, 3.22, 26.54], [-3.24, 6.37, 26.6], [2.48, 2.48, 27.43], [0.5, 5.48, 27.44], [3.49, 5.9, 29.0], [-0.46, 8.6, 29.09], [5.71, 6.58, 29.62], [-2.49, 9.79, 29.48], [-3.34, 8.52, 31.44], [1.09, 5.19, 31.0], [-2.44, 3.96, 7.13], [-0.7, 0.82, 7.14], [-0.21, 9.47, 8.1], [3.36, 6.32, 8.1], [2.44, 8.8, 8.42], [-5.58, 5.67, 8.42], [-2.43, 5.58, 10.41], [-0.7, 2.44, 10.41], [0.07, 6.25, 10.93], [3.08, 9.39, 10.93], [2.45, 6.97, 11.71], [0.69, 10.11, 11.72], [-2.46, 3.82, 13.47], [5.6, 6.96, 13.47], [0.0, 9.42, 14.15], [3.14, 6.28, 14.15], [2.46, 8.74, 14.84], [0.68, 11.88, 14.84], [-2.46, 5.6, 16.61], [-0.68, 2.46, 16.61], [0.0, 6.28, 17.29], [-3.14, 3.14, 17.29], [2.46, 6.96, 17.98], [0.68, 10.1, 17.98], [-2.46, 3.82, 19.75], [5.6, 6.96, 19.75], [0.0, 9.42, 20.43], [3.14, 6.28, 20.43], [2.46, 8.74, 21.12], [0.68, 11.88, 21.12], [-2.46, 5.6, 22.89], [-0.68, 2.46, 22.89], [0.0, 6.28, 23.57], [-3.14, 3.14, 23.57], [2.46, 6.96, 24.26], [0.68, 10.1, 24.26], [-2.49, 3.92, 26.12], [-0.57, 0.78, 26.1], [-0.05, 9.2, 26.76], [3.3, 6.32, 26.65], [2.51, 8.81, 27.55], [-5.56, 5.75, 27.62], [-2.73, 5.27, 30.57], [-0.83, 2.21, 31.22], [-0.65, 6.26, 29.57], [-2.96, 2.87, 30.08], [1.51, 8.41, 31.56], [-0.69, 11.16, 31.29], [-0.81, 9.74, 43.35], [-2.91, 8.01, 43.09], [-0.81, 6.28, 42.84], [3.37, 3.93, 41.55], [-2.91, 7.85, 40.27], [-0.81, 6.12, 40.01], [-0.81, 10.68, 39.76], [-0.81, 8.32, 38.47], [-0.82, 5.95, 37.22], [-0.81, 10.5, 36.99], [-2.9, 8.78, 36.69], [-2.9, 6.39, 35.47], [-0.81, 10.3, 34.2], [-2.93, 8.56, 33.87], [-0.82, 6.79, 33.71], [3.27, 4.52, 32.33], [-2.91, 3.46, 43.35], [1.28, 8.01, 43.09], [3.37, 6.28, 42.84], [1.28, 10.21, 41.55], [1.28, 7.85, 40.27], [3.37, 6.12, 40.01], [-2.91, 4.4, 39.76], [3.37, 8.32, 38.47], [3.36, 5.94, 37.2], [-2.9, 4.21, 36.96], [1.28, 8.76, 36.74], [1.26, 6.38, 35.46], [-2.84, 3.99, 34.2], [1.32, 8.55, 33.98], [3.36, 6.78, 33.73], [1.39, 10.73, 32.39], [1.28, 3.46, 43.35], [-0.81, 1.73, 43.09], [-5.0, 6.28, 42.84], [-0.81, 3.93, 41.55], [-0.81, 1.57, 40.27], [-5.0, 6.12, 40.01], [1.28, 4.4, 39.76], [1.28, 2.04, 38.47], [-4.99, 5.94, 37.21], [1.27, 4.22, 36.96], [-0.81, 2.48, 36.67], [5.47, 6.37, 35.48], [1.2, 4.02, 34.16], [-0.82, 2.21, 33.79], [-5.0, 6.76, 33.75], [-0.86, 4.52, 32.22]], "largest_force_eV_per_A": 0.071}, "notes_on_the_results": {"warnings": ["The joined cell has rearranged, moving an atom of Se in ZnSe₂ by 2.1 Å, and another search could end elsewhere.", "The crystals have begun to react or mix, and the values include that. These atoms have lost at least half of their shortest bonds to their own crystal, and are bonded to the other: 5 Se of ZnSe₂ (from Zn to Cr)."]}, "run_times": ["structure search with the learned potential PET-MAD and D3 (144 atoms): 378 s on 16 vCPUs (AMD EPYC).", "r²SCAN+rVV10 potentials and edges of a bulk crystal in our DFT code (12 atoms): 4 s on 16 vCPUs (AMD EPYC).", "HSE06 band edges of a bulk crystal in our DFT code (12 atoms): 35 s on 16 vCPUs (Intel Xeon).", "r²SCAN+rVV10 relaxation of a slab in our DFT code, 3 runs (48 to 144 atoms): 69 to 2,551 s each on 16 vCPUs (AMD EPYC, Intel Xeon).", "r²SCAN+rVV10 single point of a slab in our DFT code (144 atoms): 549 s on 60 vCPUs (Intel Xeon).", "r²SCAN+rVV10 single point of a slab in our DFT code, 2 runs (48 to 96 atoms): 130 to 164 s each on 16 vCPUs (Intel Xeon)."]}